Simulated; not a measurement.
{"series": "Crystals of P and Sc", "what_changes": "the composition, and with it the structure", "about": "These values are gathered from the members' own records, and the series may have further members that aren't given here. A pair of members is compared in the methods that have both. The methods disagree on it if two put it in opposite orders, each by more than any stated margin, and it's otherwise too close to tell if one is within that margin. Signs are counted likewise. A percentage is null where the mean size is within the margin. Agreement between methods doesn't show that they're right.", "quantities": [{"quantity": "the static energy of formation from the elements, in eV an atom", "methods_and_checks": ["Plane-wave PAW DFT, with no Hubbard U or spin–orbit coupling. rev-vdW-DF2 made the structures, and the other functionals are single points on those. Each energy had a search for lower electronic states, and is extrapolated to no smearing. optB88-vdW is close kin to rev-vdW-DF2, so their agreement shows little, and RPBE has no dispersion, which leaves layered and molecular crystals strained or unbound. P is counted from black phosphorus. This sort of solid hasn't been checked against measurements here."], "members": [{"member": "ScP in Fm-3m (225)", "rev-vdW-DF2": -1.582, "r²SCAN+rVV10": -1.719, "optB88-vdW": -1.615, "RPBE": -1.501}, {"member": "Sc3P2 in Pnma (62)", "rev-vdW-DF2": -1.35, "r²SCAN+rVV10": -1.453, "optB88-vdW": -1.366, "RPBE": -1.278}, {"member": "Sc7P3 in P6_3mc (186)", "rev-vdW-DF2": -1.007, "r²SCAN+rVV10": -1.088, "optB88-vdW": -1.014, "RPBE": -0.949}, {"member": "Sc3P in Pnma (62)", "rev-vdW-DF2": -0.848, "r²SCAN+rVV10": -0.916, "optB88-vdW": -0.852, "RPBE": -0.804}], "agreement": {"margin": 0.01, "all methods": {"on_each_member's_sign": {"agree": 4, "disagree": 0}, "on_each_pair's_order": {"agree": 6, "disagree": 0}}, "r²SCAN+rVV10 against rev-vdW-DF2": {"on_each_member's_sign": {"agree": 4, "disagree": 0}, "on_each_pair's_order": {"agree": 6, "disagree": 0}, "mean_difference": -0.0973, "mean_absolute_difference_as_percent_of_the_mean_size": 8.1, "mean_absolute_difference_in_changes_between_members_as_percent_of_their_mean_size": 9.0}, "optB88-vdW against rev-vdW-DF2": {"on_each_member's_sign": {"agree": 4, "disagree": 0}, "on_each_pair's_order": {"agree": 6, "disagree": 0}, "mean_difference": -0.015, "mean_absolute_difference_as_percent_of_the_mean_size": 1.3, "mean_absolute_difference_in_changes_between_members_as_percent_of_their_mean_size": 3.8}, "RPBE against rev-vdW-DF2": {"on_each_member's_sign": {"agree": 4, "disagree": 0}, "on_each_pair's_order": {"agree": 6, "disagree": 0}, "mean_difference": 0.0638, "mean_absolute_difference_as_percent_of_the_mean_size": 5.3, "mean_absolute_difference_in_changes_between_members_as_percent_of_their_mean_size": 4.9}}}]}